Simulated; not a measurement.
{"material": "amorphous Mg₄₆Si₄₄Ti₁₀ oxide", "family": "silicate, aluminate and oxynitride glasses", "design": {"Al": 0, "Mg": 46, "Sr": 0, "La": 0, "Y": 0, "Sc": 0, "Ta": 0, "Ti": 10, "nitrogen": 0}, "nominal_atomic_percent": {"Mg": 18.11, "Si": 17.32, "Ti": 3.94, "O": 60.63}, "method": "One small cell of this glass, which a learned potential quenched from the melt. r²SCAN in the DFT code relaxed the atoms without spin, in a cell whose volume the potential had set, and HSE06 was run on the result. A gap lies between a cell's highest filled and lowest empty levels at Γ, so tail and defect states count. The formation energy is from the elements' crystals and O₂ and N₂ molecules, with no correction. The quench is many orders of magnitude faster than any real melt's, and the glass has no hydrogen or pores, so a deposited film may be denser or lighter. This composition may crystallise or unmix when it is really melted.", "check_against_measurements": "None of these values has been checked against measurements.", "atoms_in_the_cell": {"Mg": 14, "O": 48, "Si": 14, "Ti": 3}, "shows_crystalline_order": false, "formation_energy_ev_per_atom": -2.954, "r2scan_gap_ev": 3.173, "hse06_gap_ev": 4.512, "relaxation": {"converged": true, "steps": 9, "energy_change_ev": -0.128, "largest_force_left_ev_per_angstrom": 0.022}, "structure_from_the_learned_potential": {"cubic_cell_side_angstrom": 10.002, "positions_angstrom": {"Mg": [[10.0, 0.984, 1.883], [7.766, 8.636, 3.677], [2.617, 1.388, 3.143], [6.205, 3.696, 6.184], [5.749, 4.909, 9.237], [2.197, 6.692, 4.747], [8.524, 0.522, 9.193], [5.828, 9.063, 8.944], [2.363, 8.3, 1.316], [3.128, 4.114, 7.577], [7.688, 0.754, 6.313], [4.716, 1.901, 0.407], [2.04, 1.584, 9.094], [5.193, 6.618, 1.913]], "O": [[1.651, 9.918, 2.239], [1.977, 0.003, 4.663], [4.11, 6.427, 3.87], [8.132, 8.993, 5.634], [4.326, 1.024, 2.28], [9.8, 4.869, 3.449], [6.248, 9.856, 3.205], [5.845, 0.194, 0.519], [0.164, 3.04, 5.433], [2.781, 2.696, 0.634], [6.599, 7.022, 3.421], [4.11, 2.642, 4.081], [9.404, 4.273, 7.571], [9.451, 9.54, 3.248], [0.507, 0.337, 9.531], [5.684, 4.761, 4.638], [8.473, 1.652, 0.796], [9.057, 1.646, 7.431], [8.864, 6.999, 1.416], [4.354, 8.359, 1.718], [6.673, 2.011, 5.226], [3.716, 4.765, 9.362], [5.608, 7.154, 5.95], [7.7, 8.637, 9.53], [8.625, 6.207, 9.016], [1.816, 8.055, 9.49], [1.461, 5.044, 0.983], [4.652, 7.706, 8.277], [1.613, 7.561, 3.023], [2.138, 4.552, 4.376], [8.516, 4.219, 1.136], [6.238, 0.613, 7.669], [6.409, 6.423, 0.396], [4.059, 0.617, 6.136], [3.925, 1.083, 8.789], [9.788, 8.534, 7.669], [1.553, 2.875, 7.7], [6.854, 4.907, 7.555], [8.707, 6.506, 6.393], [3.437, 5.752, 6.595], [6.777, 2.715, 2.563], [4.734, 2.948, 7.186], [6.259, 3.168, 0.086], [1.881, 9.922, 7.422], [3.955, 4.734, 1.937], [0.964, 2.486, 3.019], [0.516, 7.971, 5.131], [3.173, 8.121, 5.993]], "Si": [[5.221, 9.7, 1.896], [5.636, 6.417, 4.537], [8.365, 5.484, 7.613], [2.742, 9.685, 6.073], [4.226, 7.138, 6.872], [9.285, 8.019, 6.204], [2.903, 4.317, 0.692], [4.781, 1.342, 7.444], [0.731, 3.685, 4.066], [1.021, 9.078, 8.591], [7.515, 2.927, 1.101], [7.859, 7.142, 0.108], [0.968, 8.989, 3.587], [0.048, 2.89, 7.058]], "Ti": [[3.922, 4.421, 3.791], [9.762, 5.394, 1.697], [5.788, 1.731, 3.694]]}}, "structure_relaxed_by_dft": {"cubic_cell_side_angstrom": 10.002, "positions_angstrom": {"Mg": [[9.992, 0.935, 1.866], [7.787, 8.625, 3.707], [2.602, 1.404, 3.104], [6.234, 3.689, 6.172], [5.748, 4.899, 9.232], [2.206, 6.724, 4.775], [8.565, 0.494, 9.171], [5.821, 9.064, 8.943], [2.382, 8.289, 1.339], [3.124, 4.128, 7.551], [7.673, 0.727, 6.318], [4.697, 1.894, 0.409], [2.031, 1.6, 9.081], [5.229, 6.618, 1.932]], "O": [[1.658, 9.918, 2.229], [1.958, 0.035, 4.664], [4.133, 6.429, 3.86], [8.126, 8.965, 5.66], [4.342, 1.013, 2.326], [9.771, 4.878, 3.402], [6.297, 9.864, 3.173], [5.8, 0.195, 0.514], [0.118, 3.091, 5.417], [2.767, 2.679, 0.671], [6.614, 7.018, 3.448], [4.161, 2.704, 4.017], [9.402, 4.247, 7.604], [9.465, 9.512, 3.248], [0.528, 0.344, 9.54], [5.67, 4.77, 4.658], [8.449, 1.61, 0.784], [9.064, 1.626, 7.399], [8.859, 6.979, 1.426], [4.371, 8.345, 1.752], [6.683, 1.986, 5.214], [3.71, 4.729, 9.355], [5.615, 7.147, 5.977], [7.698, 8.644, 9.56], [8.65, 6.214, 9.03], [1.787, 8.033, 9.526], [1.445, 5.029, 0.963], [4.626, 7.723, 8.282], [1.653, 7.591, 3.064], [2.111, 4.569, 4.362], [8.513, 4.182, 1.075], [6.218, 0.626, 7.666], [6.411, 6.423, 0.388], [4.021, 0.659, 6.147], [3.908, 1.126, 8.783], [9.756, 8.557, 7.718], [1.555, 2.859, 7.657], [6.866, 4.913, 7.556], [8.741, 6.495, 6.412], [3.398, 5.788, 6.596], [6.808, 2.697, 2.555], [4.751, 2.975, 7.173], [6.24, 3.163, 0.096], [1.902, 9.872, 7.45], [3.944, 4.749, 1.92], [0.951, 2.493, 3.01], [0.539, 7.983, 5.185], [3.212, 8.152, 5.954]], "Si": [[5.219, 9.698, 1.907], [5.638, 6.418, 4.56], [8.381, 5.479, 7.629], [2.725, 9.696, 6.071], [4.218, 7.163, 6.874], [9.302, 8.02, 6.241], [2.885, 4.299, 0.682], [4.768, 1.369, 7.443], [0.7, 3.698, 4.038], [1.025, 9.063, 8.62], [7.508, 2.89, 1.068], [7.866, 7.138, 0.109], [0.988, 9.006, 3.592], [0.043, 2.881, 7.043]], "Ti": [[3.885, 4.465, 3.775], [9.735, 5.362, 1.649], [5.82, 1.726, 3.672]]}}, "run_times": ["a learned potential's quench at 7 K/ps in LAMMPS, 4 melts to a run, 4 runs (399 to 401 atoms): 4,148 to 4,260 s each on 4 vCPUs (AMD EPYC).", "a learned potential's quench of 6 small cells in LAMMPS (81 atoms): 193 s on 4 vCPUs (AMD EPYC).", "r²SCAN relaxation, 6 runs (79 to 81 atoms): 20 to 64 s each on 16 vCPUs (AMD EPYC, Intel Xeon).", "r²SCAN single point, 6 runs (79 to 81 atoms): 6 to 14 s each on 16 vCPUs (AMD EPYC, Intel Xeon).", "HSE06 single point, 6 runs (79 to 81 atoms): 17 to 49 s each on 16 vCPUs (AMD EPYC, Intel Xeon)."]}